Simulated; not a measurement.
{"series": "Core-level shifts of C in bulk 2H-WS₂", "what_changes": "its site, its partner and the charge", "about": "These values are gathered from the members' own records, and the series may have further members that aren't given here. A pair of members is compared in the methods that have both. The methods disagree on it if two put it in opposite orders, each by more than any stated margin, and it's otherwise too close to tell if one is within that margin. Signs are counted likewise. A percentage is null where the mean size is within the margin. Agreement between methods doesn't show that they're right.", "quantities": [{"quantity": "its C 1s shift, against the line of C_S(-2) in the same crystal, in eV", "methods_and_checks": ["Each is a ΔSCF shift in VASP, with a whole core hole, on r²SCAN's structure in a cell of 120 sites, and is positive for a higher binding energy. A small v is a vacancy. This method missed its lab check: r²SCAN's shifts of hosts' atoms were a mean 56% off those measured for the same bonds at surfaces, at interfaces and in films, mostly too large at charged defects and too small at neutral ones, and its shifts of guests were 89% off. That of Si–H in silicon had the wrong sign, and no metal's line was checked."], "members": [{"member": "C_S–C_S(-2)", "note": "The C has 1 C at 1.74 Å and 3 W at 2.03 Å.", "r²SCAN": 0.87, "HSE06": 0.87, "PBEsol": 0.79}, {"member": "C_S–H_i(-1)", "note": "The C has 1 H at 1.09 Å and 3 W at 2.11 Å.", "r²SCAN": 1.18, "HSE06": 1.22, "PBEsol": 1.05}, {"member": "C_S–N_S(-1)", "note": "The C has 1 N at 1.68 Å and 3 W at 2.03 Å.", "r²SCAN": 2.16, "HSE06": 2.22, "PBEsol": 2.04}, {"member": "C_S–v_S(0)", "note": "The C has 3 W at 1.97 Å.", "r²SCAN": 2.08, "HSE06": 2.2, "PBEsol": 1.92}, {"member": "C_S–v_W(-2)", "note": "The C has 2 S at 1.79 Å and 2 W at 2.13 to 2.25 Å.", "r²SCAN": 2.44, "HSE06": 2.51, "PBEsol": 2.3}, {"member": "C_S–v_W(0)", "note": "The C has 3 S at 1.79 to 1.81 Å and 2 W at 2.21 to 2.62 Å.", "r²SCAN": 5.04, "HSE06": 5.17, "PBEsol": 4.77}], "agreement": {"margin": 0.1, "all methods": {"on_each_member's_sign": {"agree": 6, "disagree": 0}, "on_each_pair's_order": {"agree": 14, "disagree": 0, "too_close_to_tell": 1}}, "HSE06 against r²SCAN": {"on_each_member's_sign": {"agree": 6, "disagree": 0}, "on_each_pair's_order": {"agree": 14, "disagree": 0, "too_close_to_tell": 1}, "mean_difference": 0.07, "mean_absolute_difference_as_percent_of_the_mean_size": 3.1, "mean_absolute_difference_in_changes_between_members_as_percent_of_their_mean_size": 3.6}, "PBEsol against r²SCAN": {"on_each_member's_sign": {"agree": 6, "disagree": 0}, "on_each_pair's_order": {"agree": 14, "disagree": 0, "too_close_to_tell": 1}, "mean_difference": -0.15, "mean_absolute_difference_as_percent_of_the_mean_size": 6.5, "mean_absolute_difference_in_changes_between_members_as_percent_of_their_mean_size": 4.4}}}]}